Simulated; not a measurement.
{"material": "P2₁/m Pt₆Si₅(001) on P2₁/c LaVO₄(010)", "family": "metals on semiconductors and insulators", "design": {"substrate": "LaVO4", "film": "Pt6Si5", "fit": 1}, "method": "One abrupt interface between two stoichiometric slabs in vacuum, at 0 K, with the film strained to the substrate. Indices are on the axes of each space group's standard setting. Each crystal was relaxed beforehand in r²SCAN+rVV10 in VASP. The learned potential PET-MAD ranked its faces and endings, and with D3 chose the arrangement, and but for magnetic metals and some other magnets set the film's thinning and inner displacements and each slab's far face, which DFT holds as they are. r²SCAN+rVV10 in our DFT code (PAW, 480 eV, dipole correction) relaxed up to 6 Å on each side of the interface, and the same atoms of each slab alone, for up to three pairs of endings. The values are those of the pair with the highest work of separation less the cost of its two cuts, which is the potential's less what the bare slabs gain in DFT. Band edges are those of the unstrained bulk crystals in HSE06, plus any spin–orbit shift from r²SCAN in VASP, lined up by the atoms' potentials in each slab's middle, and followed to the interface along any field there.", "check_against_measurements": {"summary": "The barriers were compared with published measurements on 249 pairs, whatever face was measured and with a pair's two barriers related by its measured gap, and were 0.45 eV off for electrons and 0.53 for holes (root mean square), with the largest misses on wide gaps. Their differences between two substrates under one metal beat predicting none, though for electrons only narrowly without the gaps of over 5 eV, but those between two metals on one substrate didn't: they were 0.44 eV off against 0.38, though 70% of those measured at 0.2 eV or more had the right sign. The works were compared with those of 62 pairs, mostly from liquid drops on ceramics or glass and then raised by 28% (the median by which the solid metals' calculated surface energies exceed their liquids' measured surface tensions), and were 0.76 J/m² too high on average, most of all on nitrides, SiC and diamond, and their differences were worse than predicting none (1.04 against 0.54 J/m²). The dipole is unchecked. Where two metals' barriers were calculated to differ by 0.65 eV or more, the measured difference was typically a third of that, so a ranking of metals is the calculation's, and may not hold in real contacts. The 25 electron barriers that were calculated at 0.6 eV or less, with 1.5 eV or more for holes, were 0.5 eV too low on average. About a fifth of the library was added after this comparison: most of its magnets, ordered alloys and semimetals, every crystal of over 24 atoms, and those with Pr, Nd or a noble gas. Eleven electron barriers with those metals, seven of them Cr's, were then 0.77 eV off, or 0.43 without Cr on BN, which was 2.2 eV too low. Three more were stopped unfinished.", "properties": {"electron barrier": {"bar": "missed, with an error in a change of substrate of 0.63 eV, against a bar of 0.40 and 1.31 for predicting no change", "least_change_taken_as_resolved": "0.65 eV"}, "hole barrier": {"bar": "missed, with an error in a change of substrate of 0.80 eV, against a bar of 0.40 and 1.71 for predicting no change", "least_change_taken_as_resolved": "0.8 eV"}}, "failed": {"a barrier's change between two metals on one substrate": "an error of 0.44 eV, against a bar of 0.40 and 0.38 for predicting no change", "work of separation": "an error in a change of 1.04 J/m², against a bar of 0.45 and 0.54 for predicting no change"}}, "known_limit": "Against measurements of liquid metals on crystals with a gap, this method's works of separation did worse than predicting no change. They are those of ideal, clean faces, and can be many times the measured ones, above all on diamond, SiC and nitrides.", "warnings": ["Nothing tests how far the two crystals would react in time, or whether this interface could be grown. Other faces, endings or oxygen contents can give very different values."], "caution": "Some of these results are doubtful; see the notes after them.", "substrate": {"formula": "LaVO4", "space_group": "P2_1/c", "lattice_lengths_A": [6.707, 7.258, 8.361], "face": "(010)", "cells_in_the_ending": 1, "outer_planes_before_relaxing": "O, O at 0.8 Å, LaVO at 1.2 Å, O at 1.6 Å (the cut goes through a plane of O₂, and leaves it partly filled, with O)", "on_the_relaxed_bare_face": "each element's outermost atom lies at a depth of 0.0 Å for O, 1.0 Å for V and 1.1 Å for La", "hse06_gap_eV": 5.12, "r2scan_rvv10_gap_without_spin_orbit_coupling_eV": 3.9, "spin_orbit_coupling_included": true, "bare_ionisation_energy_eV": 8.26, "bare_electron_affinity_eV": 3.14}, "film": {"formula": "Pt6Si5", "space_group": "P2_1/m", "lattice_lengths_A": [6.174, 3.518, 15.455], "face": "(001)", "cells_in_the_ending": 1, "outer_planes_before_relaxing": "Si, PtSi at 0.8 Å, Pt₂ at 2.5 Å", "on_the_relaxed_bare_face": "each element's outermost atom lies at a depth of 0.0 Å for Si and 0.8 Å for Pt", "note": "The lattice lengths are the unstrained crystal's, and the bare levels the strained film's.", "bare_work_function_eV": 4.78}, "fit": "4 cells of Pt₆Si₅(001) on 2 of LaVO₄(010), with [010] along [101], in 90.9 Å² and 208 atoms; the film is strained by +5.0% and −0.3% in the plane and −1.4% along its normal", "values": {"electron_barrier_eV": 0.6, "hole_barrier_eV": 4.52, "work_of_separation_J_per_m2": 0.98, "shortest_distance_across_A": 1.7, "interface_dipole_eV": 1.04}, "standard_errors": {}, "definitions": {"electron_barrier_eV": "The substrate's conduction edge less the Fermi level.", "hole_barrier_eV": "The Fermi level less the substrate's valence edge.", "work_of_separation_J_per_m2": "The energy to part the interface into two relaxed slabs, with the film still strained.", "shortest_distance_across_A": "The shortest distance between an atom of the substrate and one of the film.", "interface_dipole_eV": "How far joining raises the film's levels against the substrate's, from where a common vacuum level puts them."}, "search": ["the learned potential PET-MAD, with D3's dispersion, relaxed 48 placings of 3 pairs of endings, and has a work of separation of 1.05 J/m² for this one", "LaVO₄ ends, before relaxing and in one cell of its face, in O, O at 0.8 Å, LaVO at 1.2 Å, O at 1.6 Å (the cut goes through a plane of O₂, and leaves it partly filled, with O)", "Pt₆Si₅ ends, before relaxing and in one cell of its face, in Si, PtSi at 0.8 Å, Pt₂ at 2.5 Å"], "other_endings": ["in the same DFT with Pt₆Si₅ ending in Pt, PtSi at 0.4 Å, Si at 1.7 Å, PtSi at 2.6 Å, which ranks 0.19 J/m² behind: electron barrier 1.04 eV, hole barrier 4.08 eV, dipole +0.95 eV and work of separation 0.64 J/m², with a bare work function of 5.13 eV for Pt₆Si₅ and Si–O nearest across (its joined cell's furthest atom, of O, moved 0.85 Å)", "in the same DFT with Pt₆Si₅ ending in PtSi, Pt at 0.4 Å, Pt at 2.0 Å, PtSi at 2.3 Å, which ranks 0.24 J/m² behind: electron barrier 1.45 eV, hole barrier 3.66 eV, dipole +0.62 eV and work of separation 0.86 J/m², with a bare work function of 5.21 eV for Pt₆Si₅ and Si–O nearest across (its joined cell's furthest atom, of O, moved 0.73 Å)"], "bonding": "shortest distance across 1.70 Å (Si–O, the film's atom first); contacts within 1.17 times their covalent radii and 0.7 Å of both atoms' shortest: Si–O 3.3 per nm² at 1.70–1.75 Å, Pt–La 2.2 per nm² at 3.07–3.16 Å, Si–La 2.2 per nm² at 3.55–3.64 Å", "structure": {"cell_A": [[-1.813, 6.779, 0.0], [-13.414, 0.0, 0.0], [0.0, 0.0, 46.08]], "symbols": "O O O La V O O V La O O O O O O La V O O V La O O O O O O La V O O V La O O O O O O La V O O V La O O O O O O La V O O V La O O O O O O La V O O V La O O O O O O La V O O V La O O O O O O La V O O V La O O O O O O La V O O V La O O O O O O La V O O V La O O O Pt Si Pt Pt Si Pt Si Pt Si Pt Pt Si Si Pt Pt Si Si Pt Pt Si Pt Si Pt Si Pt Pt Si Pt Si Pt Si Pt Pt Si Si Pt Pt Si Si Pt Pt Si Pt Si Pt Si Pt Pt Si Pt Si Pt Si Pt Pt Si Si Pt Pt Si Si Pt Pt Si Pt Si Pt Si Pt Pt Si Pt Si Pt Si Pt Pt Si Si Pt Pt Si Si Pt Pt Si Pt Si", "substrate_atoms": 120, "positions_from_the_learned_potential_A": [[-2.25, 5.15, 6.59], [-6.49, 6.56, 7.15], [-4.25, 2.8, 7.82], [-4.32, 5.33, 7.73], [-7.62, 5.4, 7.61], [-6.56, 4.06, 7.88], [-2.04, 0.9, 8.22], [-3.16, 2.06, 8.88], [-6.49, 1.87, 8.98], [-1.64, 6.03, 9.05], [-2.07, 3.22, 9.45], [-4.28, 5.22, 10.12], [-4.24, 1.5, 10.11], [-6.42, 3.5, 10.84], [-6.88, 0.8, 11.24], [-2.02, 4.91, 11.23], [-5.41, 4.76, 11.33], [-6.52, 5.95, 11.77], [-2.23, 2.6, 12.14], [-1.13, 1.35, 12.54], [-4.45, 1.51, 12.6], [-4.44, 4.16, 12.61], [-2.21, 0.11, 12.97], [-1.84, 5.04, 13.72], [-6.68, 1.73, 13.76], [-6.31, 6.67, 14.51], [-4.08, 2.62, 14.87], [-4.07, 5.27, 14.88], [-7.39, 5.43, 14.94], [-6.29, 4.18, 15.35], [-2.03, 0.79, 15.76], [-3.13, 2.04, 16.17], [-6.52, 1.88, 16.23], [-1.63, 6.01, 16.24], [-2.05, 3.28, 16.6], [-4.23, 5.12, 17.35], [-4.29, 1.66, 17.39], [-6.47, 3.5, 18.14], [-6.89, 0.77, 18.5], [-2.0, 4.9, 18.51], [-5.39, 4.74, 18.57], [-6.5, 5.98, 18.94], [-2.28, 2.54, 19.37], [-1.15, 1.35, 19.77], [-4.53, 1.5, 19.78], [-4.45, 4.18, 19.89], [-2.13, 0.03, 20.17], [-1.79, 4.88, 21.02], [-6.77, 1.78, 21.02], [-6.31, 6.59, 21.67], [-4.4, 2.69, 22.03], [-4.08, 5.34, 22.1], [-7.46, 5.47, 22.26], [-6.43, 4.31, 23.0], [-2.15, 1.07, 22.67], [-3.41, 2.05, 23.24], [-6.67, 1.93, 23.53], [-1.85, 6.36, 23.18], [-2.65, 3.59, 23.84], [-4.47, 1.29, 24.26], [-8.96, 5.15, 6.59], [-13.19, 6.56, 7.15], [-10.96, 2.8, 7.82], [-11.03, 5.33, 7.73], [-14.33, 5.4, 7.61], [-13.27, 4.06, 7.88], [-8.75, 0.9, 8.22], [-9.87, 2.06, 8.88], [-13.2, 1.87, 8.98], [-8.35, 6.03, 9.05], [-8.78, 3.22, 9.45], [-10.98, 5.22, 10.12], [-10.94, 1.5, 10.11], [-13.13, 3.5, 10.84], [-13.59, 0.8, 11.24], [-8.72, 4.91, 11.23], [-12.11, 4.76, 11.33], [-13.23, 5.95, 11.77], [-8.94, 2.6, 12.14], [-7.84, 1.35, 12.54], [-11.16, 1.51, 12.6], [-11.15, 4.16, 12.61], [-8.92, 0.11, 12.97], [-8.55, 5.04, 13.72], [-13.39, 1.73, 13.76], [-13.01, 6.67, 14.51], [-10.78, 2.62, 14.87], [-10.78, 5.27, 14.88], [-14.09, 5.43, 14.94], [-13.0, 4.18, 15.35], [-8.74, 0.79, 15.76], [-9.83, 2.04, 16.17], [-13.22, 1.88, 16.23], [-8.34, 6.01, 16.24], [-8.75, 3.28, 16.6], [-10.94, 5.12, 17.35], [-10.99, 1.66, 17.39], [-13.18, 3.5, 18.14], [-13.6, 0.77, 18.5], [-8.71, 4.9, 18.51], [-12.1, 4.74, 18.57], [-13.19, 5.99, 18.92], [-8.99, 2.57, 19.38], [-7.87, 1.36, 19.78], [-11.19, 1.53, 19.79], [-11.19, 4.18, 19.93], [-8.9, 0.1, 20.25], [-8.54, 4.86, 21.06], [-13.37, 1.85, 20.93], [-13.0, 6.67, 21.65], [-10.94, 2.74, 22.51], [-10.8, 5.38, 22.12], [-14.15, 5.55, 22.2], [-13.08, 4.42, 22.97], [-8.99, 0.91, 23.31], [-10.1, 2.07, 23.83], [-13.41, 2.06, 23.33], [-8.6, 6.23, 23.28], [-9.15, 3.36, 24.57], [-11.43, 1.45, 24.87], [-3.54, 3.47, 39.49], [-4.6, 1.36, 39.48], [-14.05, 2.43, 39.08], [-5.64, 2.89, 37.57], [-1.71, 3.96, 37.54], [-2.82, 1.84, 37.28], [-4.74, 1.31, 35.94], [-6.86, 2.57, 35.13], [-1.95, 2.08, 35.12], [-4.63, 1.34, 33.57], [-2.7, 3.68, 33.5], [-6.56, 2.65, 32.65], [-3.0, 1.81, 31.86], [-5.29, 1.18, 30.9], [-1.99, 3.9, 30.87], [-4.39, 3.25, 29.92], [-0.76, 2.39, 29.09], [-4.67, 1.39, 28.21], [-2.75, 3.65, 28.29], [-4.57, 3.23, 26.54], [-0.74, 2.59, 26.48], [-2.55, 3.82, 25.53], [-2.63, 0.08, 39.49], [-5.51, 4.75, 39.48], [-14.96, 5.82, 39.08], [-6.55, 6.28, 37.57], [-0.8, 0.57, 37.54], [-3.72, 5.23, 37.28], [-5.65, 4.7, 35.94], [-7.77, 5.96, 35.13], [-2.86, 5.47, 35.12], [-5.54, 4.73, 33.57], [-1.8, 0.29, 33.5], [-7.47, 6.04, 32.65], [-3.91, 5.2, 31.86], [-6.24, 4.59, 30.9], [-1.1, 0.51, 30.87], [-5.29, 6.62, 29.83], [-1.65, 5.77, 29.1], [-5.59, 4.63, 28.22], [-1.77, 0.3, 28.26], [-5.54, 6.52, 26.72], [-14.9, 5.64, 26.59], [-1.54, 0.31, 25.83], [-10.7, 5.16, 39.49], [-11.76, 3.06, 39.48], [-7.8, 4.13, 39.08], [-12.8, 4.58, 37.57], [-8.87, 5.65, 37.54], [-9.98, 3.54, 37.28], [-11.9, 3.01, 35.94], [-14.02, 4.26, 35.13], [-9.11, 3.77, 35.12], [-11.79, 3.04, 33.57], [-9.86, 5.37, 33.5], [-13.72, 4.34, 32.65], [-10.16, 3.51, 31.86], [-12.44, 2.98, 30.87], [-9.28, 5.58, 30.69], [-11.45, 4.95, 29.54], [-7.95, 4.24, 29.06], [-11.88, 2.72, 28.16], [-10.49, 4.99, 27.07], [-12.74, 4.55, 26.77], [-7.92, 5.97, 27.17], [-8.13, 0.45, 26.72], [-9.8, 1.77, 39.49], [-12.67, 6.45, 39.48], [-6.89, 0.74, 39.08], [-11.9, 1.19, 37.57], [-7.96, 2.26, 37.54], [-9.07, 0.15, 37.28], [-12.81, 6.4, 35.94], [-13.12, 0.87, 35.13], [-8.21, 0.38, 35.12], [-12.7, 6.43, 33.57], [-8.96, 1.98, 33.5], [-12.82, 0.95, 32.65], [-9.26, 0.12, 31.86], [-13.31, 6.2, 30.85], [-8.28, 2.19, 30.84], [-10.61, 1.56, 29.92], [-6.97, 0.73, 29.1], [-12.73, 6.66, 28.11], [-9.01, 2.17, 28.16], [-12.16, 1.1, 26.38], [-6.78, 2.45, 26.59], [-8.64, 3.81, 26.18]], "relaxed_positions_A": [[-2.25, 5.15, 6.59], [-6.49, 6.56, 7.15], [-4.25, 2.8, 7.82], [-4.32, 5.33, 7.73], [-7.62, 5.4, 7.61], [-6.56, 4.06, 7.88], [-2.04, 0.9, 8.22], [-3.16, 2.06, 8.88], [-6.49, 1.87, 8.98], [-1.64, 6.03, 9.05], [-2.07, 3.22, 9.45], [-4.28, 5.22, 10.12], [-4.24, 1.5, 10.11], [-6.42, 3.5, 10.84], [-6.88, 0.8, 11.24], [-2.02, 4.91, 11.23], [-5.41, 4.76, 11.33], [-6.52, 5.95, 11.77], [-2.23, 2.6, 12.14], [-1.13, 1.35, 12.54], [-4.45, 1.51, 12.6], [-4.44, 4.16, 12.61], [-2.21, 0.11, 12.97], [-1.84, 5.04, 13.72], [-6.68, 1.73, 13.76], [-6.31, 6.67, 14.51], [-4.08, 2.62, 14.87], [-4.07, 5.27, 14.88], [-7.39, 5.43, 14.94], [-6.29, 4.18, 15.35], [-2.03, 0.79, 15.76], [-3.13, 2.04, 16.17], [-6.52, 1.88, 16.23], [-1.63, 6.01, 16.24], [-2.05, 3.28, 16.6], [-4.23, 5.12, 17.35], [-4.29, 1.66, 17.39], [-6.47, 3.5, 18.14], [-6.89, 0.77, 18.5], [-2.0, 4.9, 18.51], [-5.39, 4.74, 18.57], [-6.5, 5.98, 18.94], [-2.29, 2.56, 19.33], [-1.16, 1.37, 19.76], [-4.52, 1.5, 19.82], [-4.45, 4.21, 19.88], [-2.15, 0.07, 20.2], [-1.79, 4.94, 20.99], [-6.77, 1.8, 21.01], [-6.3, 6.6, 21.66], [-4.3, 2.68, 21.98], [-4.06, 5.32, 22.12], [-7.44, 5.46, 22.24], [-6.38, 4.28, 22.93], [-2.12, 1.0, 22.78], [-3.38, 2.03, 23.24], [-6.69, 1.93, 23.55], [-1.84, 6.33, 23.22], [-2.58, 3.57, 23.81], [-4.48, 1.32, 24.27], [-8.96, 5.15, 6.59], [-13.19, 6.56, 7.15], [-10.96, 2.8, 7.82], [-11.03, 5.33, 7.73], [-14.33, 5.4, 7.61], [-13.27, 4.06, 7.88], [-8.75, 0.9, 8.22], [-9.87, 2.06, 8.88], [-13.2, 1.87, 8.98], [-8.35, 6.03, 9.05], [-8.78, 3.22, 9.45], [-10.98, 5.22, 10.12], [-10.94, 1.5, 10.11], [-13.13, 3.5, 10.84], [-13.59, 0.8, 11.24], [-8.72, 4.91, 11.23], [-12.11, 4.76, 11.33], [-13.23, 5.95, 11.77], [-8.94, 2.6, 12.14], [-7.84, 1.35, 12.54], [-11.16, 1.51, 12.6], [-11.15, 4.16, 12.61], [-8.92, 0.11, 12.97], [-8.55, 5.04, 13.72], [-13.39, 1.73, 13.76], [-13.01, 6.67, 14.51], [-10.78, 2.62, 14.87], [-10.78, 5.27, 14.88], [-14.09, 5.43, 14.94], [-13.0, 4.18, 15.35], [-8.74, 0.79, 15.76], [-9.83, 2.04, 16.17], [-13.22, 1.88, 16.23], [-8.34, 6.01, 16.24], [-8.75, 3.28, 16.6], [-10.94, 5.12, 17.35], [-10.99, 1.66, 17.39], [-13.18, 3.5, 18.14], [-13.6, 0.77, 18.5], [-8.71, 4.9, 18.51], [-12.1, 4.74, 18.57], [-13.18, 6.0, 18.94], [-8.99, 2.58, 19.36], [-7.87, 1.37, 19.78], [-11.18, 1.55, 19.85], [-11.19, 4.18, 19.92], [-8.88, 0.1, 20.27], [-8.52, 4.88, 21.03], [-13.4, 1.89, 20.92], [-13.02, 6.73, 21.67], [-10.95, 2.76, 22.48], [-10.78, 5.34, 22.18], [-14.16, 5.58, 22.2], [-13.08, 4.44, 22.94], [-8.93, 0.84, 23.22], [-10.08, 1.98, 23.76], [-13.36, 2.1, 23.32], [-8.54, 6.17, 23.31], [-9.07, 3.23, 24.53], [-11.41, 1.3, 24.8], [-3.54, 3.35, 39.47], [-4.6, 1.24, 39.47], [-14.05, 2.31, 39.06], [-5.64, 2.77, 37.56], [-1.71, 3.84, 37.53], [-2.82, 1.72, 37.26], [-4.74, 1.19, 35.92], [-6.86, 2.45, 35.11], [-1.95, 1.96, 35.1], [-4.63, 1.22, 33.55], [-2.7, 3.56, 33.48], [-6.56, 2.53, 32.64], [-3.0, 1.69, 31.84], [-5.3, 1.07, 30.84], [-1.97, 3.79, 30.87], [-4.36, 3.12, 29.86], [-0.72, 2.27, 29.06], [-4.65, 1.29, 28.12], [-2.67, 3.54, 28.26], [-4.5, 3.12, 26.5], [-0.68, 2.48, 26.38], [-2.51, 3.74, 25.52], [-2.63, -0.04, 39.47], [-5.51, 4.63, 39.47], [-14.96, 5.7, 39.06], [-6.55, 6.16, 37.56], [-0.8, 0.45, 37.53], [-3.72, 5.11, 37.26], [-5.65, 4.58, 35.92], [-7.77, 5.84, 35.11], [-2.86, 5.35, 35.1], [-5.54, 4.61, 33.55], [-1.79, 0.17, 33.48], [-7.47, 5.92, 32.64], [-3.91, 5.08, 31.84], [-6.23, 4.44, 30.86], [-1.07, 0.4, 30.89], [-5.32, 6.5, 29.84], [-1.64, 5.67, 29.07], [-5.51, 4.56, 28.18], [-1.76, 0.18, 28.32], [-5.46, 6.43, 26.67], [-14.85, 5.54, 26.55], [-1.43, 0.21, 25.94], [-10.7, 5.04, 39.47], [-11.76, 2.94, 39.47], [-7.8, 4.01, 39.06], [-12.8, 4.46, 37.56], [-8.87, 5.53, 37.53], [-9.98, 3.42, 37.26], [-11.9, 2.89, 35.92], [-14.02, 4.14, 35.11], [-9.11, 3.65, 35.1], [-11.79, 2.92, 33.55], [-9.86, 5.25, 33.48], [-13.72, 4.22, 32.64], [-10.16, 3.39, 31.84], [-12.43, 2.87, 30.82], [-9.22, 5.45, 30.7], [-11.41, 4.86, 29.47], [-7.93, 4.09, 29.03], [-11.83, 2.66, 28.08], [-10.51, 5.07, 26.87], [-12.7, 4.48, 26.62], [-7.83, 5.75, 27.18], [-7.84, 0.46, 26.68], [-9.79, 1.65, 39.47], [-12.67, 6.33, 39.47], [-6.89, 0.62, 39.06], [-11.9, 1.07, 37.56], [-7.96, 2.14, 37.53], [-9.07, 0.03, 37.26], [-12.81, 6.28, 35.92], [-13.11, 0.75, 35.11], [-8.2, 0.26, 35.1], [-12.7, 6.31, 33.55], [-8.95, 1.86, 33.48], [-12.82, 0.83, 32.64], [-9.25, -0.0, 31.84], [-13.31, 6.06, 30.82], [-8.27, 2.07, 30.83], [-10.62, 1.44, 29.87], [-6.97, 0.54, 29.09], [-12.75, 6.57, 28.09], [-8.98, 2.01, 28.14], [-12.1, 1.0, 26.32], [-6.75, 2.53, 26.56], [-8.77, 3.64, 26.2]], "largest_force_eV_per_A": 0.033}, "notes_on_the_results": {"warnings": ["LaVO₄'s bare levels, and so the dipole, are those of its partly filled plane, and may be far from a real surface's. So may the line-up, where the crystals hardly bond.", "The joined cell has rearranged, moving an atom of Si in Pt₆Si₅ by 2.2 Å, and another search could end elsewhere.", "Alone, the slab of Pt₆Si₅ has rearranged, moving an atom of Si by 2.1 Å, much as in the joined cell. Its bare levels are that slab's, and the work is measured against it."]}, "run_times": ["structure search with the learned potential PET-MAD and D3 (208 atoms): 635 s on 16 vCPUs (AMD EPYC).", "r²SCAN+rVV10 potentials and edges of a bulk crystal in our DFT code (24 atoms): 20 s on 16 vCPUs (AMD EPYC).", "HSE06 band edges of a bulk crystal in our DFT code (24 atoms): 9 s on 60 vCPUs (AMD EPYC).", "r²SCAN+rVV10 relaxation of a slab in our DFT code, 8 runs (88 to 208 atoms): 192 to 4,221 s each on 16 vCPUs (Intel Xeon).", "r²SCAN+rVV10 single point of a slab in our DFT code, 3 runs (208 atoms): 566 to 986 s each on 60 vCPUs (AMD EPYC, Intel Xeon).", "r²SCAN+rVV10 single point of a slab in our DFT code, 4 runs (88 to 120 atoms): 205 to 242 s each on 16 vCPUs (Intel Xeon)."]}